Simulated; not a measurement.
{"title": "Ordered monolayers of R–SH (R = octadecyl) on bare wurtzite ZnO(10-10)", "method": "Plane-wave PAW DFT in VASP 6.6.1, at 0 K with no vibrations. rev-vdW-DF2 relaxed the structures, and r²SCAN+rVV10, optB88-vdW and BEEF-vdW are single points on those. The three vdW-DFs use VASP's recommended PAW datasets at 500 eV, and r²SCAN+rVV10 harder ones at 600 eV. The single points have real-space projectors, a dipole correction and on a metal a finer mesh of k-points than the relaxations. Smearing is Gaussian, of 0.15 eV on a metal and otherwise 0.03, and energies are extrapolated to none. At each density, rigid molecules with extended chains were packed from random starts, the learned potential PET-MAD-S with D3 relaxed and varied the best of those, and DFT relaxed the lowest few. The free molecule is the lowest of up to four conformers, with its chain extended. A second search on the potential began from the lowest arrangements of the heads and their protons that it had found with ethyl tails.", "known_errors": "This kind of calculation missed our marks against measured monolayers, each of which was compared at its measured density, or else at the one with the lowest energy per molecule. For 33 layers the change of work function was off by 0.5 to 0.6 eV (69 to 87%, by the functional), mostly too negative, which is about as poor as guessing one value. Only 8 of those were measured from a clean face, and there rev-vdW-DF2 was off by 0.4 eV (56%). The tilts of 22 were off by 23° (109%), mostly too large. The thicknesses of 13 were off by 18%, and the densities of 18 by 19%, both mostly too small. The energies are unchecked. A second, harder search of 55 random layers found a packing over 0.1 eV lower for 3 of them, by up to 0.3 eV (16%). It moved their changes of work function, which depend strongly on the packing, by about 0.14 eV (12%) on average, and by up to 1.6 eV. Finer k-points moved 16 layers' energies by at most 0.02 eV (0.3% on average). The layer is a perfect crystal with at most three molecules in its cell, on a flat face. So small a cell can space the heads unevenly, which overstates a layer's crowding. A real layer has disordered chains, domains and pinholes, and may rebuild the face, as thiolates do on Cu, Ag and Au by binding adatoms. The search started from the stated form of the head, with acidic protons free to move, so another form may be lower. No barrier to forming the layer, or to its falling apart, was calculated. The energies leave out the entropy that a gas loses on binding, and any solvent, so they don't by themselves say which density forms. ", "face": {"name": "bare wurtzite ZnO(10-10)", "made": "The slab was cut from the bulk crystal, with 4 bilayers, of which the lowest 2 are held. Its back is bare and relaxed. It keeps the lattice constants of r²SCAN+rVV10, and was relaxed again in each layer's own cell."}, "molecule": {"formula": "C₁₈H₃₈S", "smiles": "SCCCCCCCCCCCCCCCCCC", "R": "octadecyl"}, "equation": "R–SH → RS* + H*", "notation": "* marks what is on the face, and a negative energy is downhill from the clean face and the gas. The H* is on one of the face's anions. A tilt is from the face's normal, and the thickness runs from the clean face's highest atom to each molecule's highest, both other than H, and is averaged over the cell's molecules. The change of work function is that of the vacuum level over the face, against that under the slab. It leaves out band bending.", "layers": [{"molecules_per_nm²": 4.47, "area_per_molecule_Å²": 22.3, "molecules_in_the_cell": 3, "k_points": "2×3", "energy_of_the_equation_per_molecule_eV": {"rev-vdW-DF2": -3.17, "r²SCAN+rVV10": -3.35, "optB88-vdW": -3.86, "BEEF-vdW": -2.62}, "energy_per_area_in_rev-vdW-DF2_eV_per_nm²": -14.2, "tilt_of_each_tail_degrees": [39, 39, 40], "thickness_Å": 19.9, "gauche_bonds_within_the_cell's_tails": 0, "each_molecule's_bonds_to_the_face_Å": ["S–Zn 2.27", "S–Zn 2.38, S–Zn 2.40", "S–Zn 2.26"], "packings_relaxed_with_the_potential": 477, "DFT's_other_packings_above_it_eV_per_molecule": [0.0, 0.01, 0.01]}, {"molecules_per_nm²": 3.98, "area_per_molecule_Å²": 25.1, "molecules_in_the_cell": 2, "k_points": "2×3", "energy_of_the_equation_per_molecule_eV": {"rev-vdW-DF2": -3.3, "r²SCAN+rVV10": -3.47, "optB88-vdW": -3.98, "BEEF-vdW": -2.78}, "energy_per_area_in_rev-vdW-DF2_eV_per_nm²": -13.1, "tilt_of_each_tail_degrees": [46, 46], "thickness_Å": 18.0, "gauche_bonds_within_the_cell's_tails": 0, "each_molecule's_bonds_to_the_face_Å": ["S–Zn 2.28", "S–Zn 2.37, S–Zn 2.39"], "packings_relaxed_with_the_potential": 467, "DFT's_other_packings_above_it_eV_per_molecule": [0.07, 0.08, 0.11]}, {"molecules_per_nm²": 2.98, "area_per_molecule_Å²": 33.5, "molecules_in_the_cell": 1, "k_points": "3×3", "energy_of_the_equation_per_molecule_eV": {"rev-vdW-DF2": -3.32, "r²SCAN+rVV10": -3.53, "optB88-vdW": -4.0, "BEEF-vdW": -2.75}, "energy_per_area_in_rev-vdW-DF2_eV_per_nm²": -9.9, "tilt_of_each_tail_degrees": [60], "thickness_Å": 13.5, "gauche_bonds_within_the_cell's_tails": 0, "each_molecule's_bonds_to_the_face_Å": ["S–Zn 2.36, S–Zn 2.47"], "packings_relaxed_with_the_potential": 233, "DFT's_other_packings_above_it_eV_per_molecule": [0.05, 0.11]}], "between_the_densities": {"molecules_per_nm²_with_the_lowest_energy_per_molecule": {"rev-vdW-DF2": 2.98, "r²SCAN+rVV10": 2.98, "optB88-vdW": 2.98, "BEEF-vdW": 3.98}, "one_density_is_within_0.05_eV_of_the_lowest_in_every_method": true, "energy_of_each_added_molecule_eV": {"from 2.98 to 3.98 per nm²": {"rev-vdW-DF2": -3.2, "r²SCAN+rVV10": -3.3, "optB88-vdW": -3.9, "BEEF-vdW": -2.9}, "from 3.98 to 4.47 per nm²": {"rev-vdW-DF2": -2.2, "r²SCAN+rVV10": -2.4, "optB88-vdW": -2.9, "BEEF-vdW": -1.3}}, "note": "An added molecule's energy is a small difference between two layers, which magnifies their errors several times."}, "structure_of_one_layer": {"molecules_per_nm²": 4.47, "cell_Å": [[12.903, 0.0, 0.0], [0.0, 5.196, 0.0], [0.0, 0.0, 54.0]], "atoms_Å": ["Zn 1.61 0.16 1.34 held", "O 1.61 1.97 1.00 held", "Zn 12.90 2.58 1.82 held", "O 12.90 4.54 1.96 held", "Zn -0.00 5.18 3.88 held", "O 0.00 1.94 3.77 held", "Zn 1.62 2.56 4.68 held", "O 1.61 4.53 4.76 held", "Zn 1.58 5.16 6.65", "O 1.60 1.95 6.62", "Zn -0.01 2.53 7.67", "O 0.01 4.53 7.64", "Zn -0.12 5.13 9.56", "O 12.85 1.93 9.59", "Zn 1.57 2.41 10.64", "O 1.62 4.42 10.41", "Zn 4.83 0.16 1.34 held", "O 4.84 1.97 1.00 held", "Zn 3.22 2.58 1.82 held", "O 3.22 4.54 1.96 held", "Zn 3.22 5.18 3.88 held", "O 3.23 1.94 3.77 held", "Zn 4.84 2.56 4.68 held", "O 4.84 4.53 4.76 held", "Zn 4.84 5.17 6.63", "O 4.84 1.96 6.61", "Zn 3.22 2.54 7.59", "O 3.23 4.54 7.59", "Zn 3.18 5.18 9.42", "O 3.25 1.95 9.51", "Zn 4.89 2.42 10.50", "O 4.83 4.51 10.41", "Zn 8.06 0.16 1.34 held", "O 8.06 1.97 1.00 held", "Zn 6.45 2.58 1.82 held", "O 6.45 4.54 1.96 held", "Zn 6.45 5.18 3.88 held", "O 6.45 1.94 3.77 held", "Zn 8.07 2.56 4.68 held", "O 8.06 4.53 4.76 held", "Zn 8.08 5.16 6.64", "O 8.06 1.93 6.56", "Zn 6.49 2.53 7.57", "O 6.45 4.53 7.60", "Zn 6.49 5.18 9.42", "O 6.56 1.95 9.46", "Zn 8.12 2.40 10.66", "O 8.03 4.47 10.49", "Zn 11.28 0.16 1.34 held", "O 11.29 1.97 1.00 held", "Zn 9.68 2.58 1.82 held", "O 9.67 4.54 1.96 held", "Zn 9.68 5.18 3.88 held", "O 9.68 1.94 3.77 held", "Zn 11.29 2.56 4.68 held", "O 11.29 4.53 4.76 held", "Zn 11.30 5.15 6.66", "O 11.33 1.94 6.59", "Zn 9.68 2.52 7.54", "O 9.67 4.51 7.58", "Zn 9.78 5.13 9.47", "O 9.61 1.88 9.36", "Zn 11.15 2.54 10.54", "O 11.26 4.47 10.47", "S 2.07 6.50 12.57", "C 0.58 6.36 13.63", "C 0.33 7.62 14.46", "C -0.62 7.37 15.64", "C -0.85 8.63 16.48", "C -1.69 8.39 17.73", "C -1.96 9.68 18.51", "C -2.78 9.48 19.79", "C -3.07 10.79 20.52", "C -3.88 10.63 21.80", "C -4.17 11.96 22.49", "C -4.98 11.83 23.78", "C -5.27 13.17 24.45", "C -6.07 13.06 25.74", "C -6.36 14.41 26.40", "C -7.13 14.29 27.72", "C -7.42 15.64 28.38", "C -8.17 15.51 29.70", "C -8.47 16.86 30.35", "H -0.31 6.09 13.04", "H 0.80 5.51 14.30", "H -0.05 8.42 13.80", "H 1.30 7.98 14.85", "H -0.19 6.58 16.28", "H -1.58 6.98 15.27", "H -1.32 9.41 15.85", "H 0.13 9.05 16.78", "H -2.66 7.93 17.44", "H -1.19 7.66 18.39", "H -0.99 10.16 18.77", "H -2.48 10.40 17.85", "H -2.25 8.78 20.46", "H -3.74 8.98 19.53", "H -2.11 11.29 20.76", "H -3.60 11.48 19.83", "H -3.35 9.96 22.50", "H -4.84 10.12 21.57", "H -3.22 12.47 22.71", "H -4.71 12.63 21.79", "H -5.94 11.31 23.56", "H -4.44 11.17 24.49", "H -4.31 13.69 24.65", "H -5.82 13.82 23.74", "H -5.52 12.41 26.46", "H -7.02 12.53 25.54", "H -6.92 15.05 25.70", "H -5.40 14.93 26.58", "H -8.08 13.75 27.54", "H -6.56 13.65 28.42", "H -6.46 16.18 28.55", "H -8.00 16.27 27.68", "H -7.57 14.89 30.40", "H -9.11 14.96 29.54", "H -9.04 16.74 31.29", "H -9.06 17.50 29.68", "H -7.54 17.40 30.59", "S 9.75 1.96 12.37", "C 9.67 3.48 13.41", "C 8.71 3.33 14.58", "C 8.48 4.66 15.31", "C 7.68 4.50 16.60", "C 7.39 5.82 17.31", "C 6.59 5.66 18.60", "C 6.27 6.98 19.29", "C 5.47 6.83 20.59", "C 5.13 8.16 21.25", "C 4.36 8.02 22.56", "C 4.01 9.36 23.20", "C 3.26 9.23 24.53", "C 2.91 10.58 25.16", "C 2.17 10.45 26.50", "C 1.83 11.80 27.13", "C 1.11 11.68 28.47", "C 0.78 13.04 29.10", "C 0.14 12.92 30.48", "H 10.70 3.67 13.76", "H 9.41 4.34 12.78", "H 9.11 2.57 15.29", "H 7.75 2.93 14.22", "H 7.96 5.36 14.63", "H 9.46 5.13 15.54", "H 8.22 3.82 17.29", "H 6.72 3.99 16.37", "H 8.34 6.34 17.53", "H 6.83 6.49 16.61", "H 5.64 5.13 18.38", "H 7.14 5.00 19.30", "H 5.71 7.63 18.59", "H 7.21 7.52 19.50", "H 4.54 6.27 20.38", "H 6.04 6.20 21.30", "H 4.54 8.78 20.54", "H 6.06 8.73 21.43", "H 3.43 7.45 22.38", "H 4.95 7.41 23.27", "H 4.95 9.94 23.37", "H 3.41 9.97 22.49", "H 2.33 8.66 24.36", "H 3.86 8.64 25.23", "H 2.30 11.18 24.46", "H 3.84 11.16 25.32", "H 2.79 9.87 27.20", "H 1.25 9.87 26.35", "H 2.75 12.39 27.26", "H 1.20 12.38 26.43", "H 0.18 11.10 28.35", "H 1.75 11.11 29.18", "H 0.11 13.60 28.41", "H 1.70 13.64 29.17", "H -0.12 13.91 30.89", "H 0.82 12.43 31.19", "H -0.79 12.33 30.44", "S 5.74 1.81 12.52", "C 5.04 3.24 13.46", "C 4.54 2.91 14.86", "C 3.98 4.20 15.48", "C 3.35 4.05 16.86", "C 2.85 5.39 17.39", "C 2.21 5.31 18.78", "C 1.78 6.67 19.32", "C 1.12 6.59 20.69", "C 0.72 7.95 21.25", "C 0.03 7.86 22.62", "C -0.35 9.22 23.19", "C -1.05 9.12 24.55", "C -1.42 10.48 25.14", "C -2.12 10.37 26.50", "C -2.48 11.73 27.10", "C -3.15 11.63 28.47", "C -3.52 13.00 29.06", "C -4.19 12.90 30.43", "H 5.81 4.03 13.51", "H 4.18 3.64 12.90", "H 5.35 2.50 15.49", "H 3.75 2.14 14.80", "H 3.23 4.63 14.78", "H 4.79 4.96 15.53", "H 4.09 3.62 17.57", "H 2.52 3.32 16.82", "H 3.70 6.11 17.42", "H 2.12 5.82 16.68", "H 1.34 4.62 18.74", "H 2.92 4.84 19.49", "H 1.07 7.14 18.60", "H 2.65 7.34 19.37", "H 0.22 5.94 20.64", "H 1.81 6.09 21.40", "H 0.05 8.46 20.54", "H 1.62 8.60 21.33", "H -0.87 7.23 22.53", "H 0.70 7.34 23.33", "H 0.55 9.85 23.29", "H -1.01 9.75 22.48", "H -1.96 8.50 24.45", "H -0.39 8.58 25.26", "H -2.08 11.02 24.44", "H -0.51 11.10 25.24", "H -1.46 9.82 27.20", "H -3.03 9.75 26.40", "H -1.57 12.35 27.18", "H -3.15 12.27 26.40", "H -4.07 11.01 28.40", "H -2.48 11.09 29.17", "H -4.18 13.52 28.35", "H -2.60 13.62 29.14", "H -4.48 13.90 30.81", "H -3.52 12.44 31.17", "H -5.10 12.29 30.38", "H 8.06 4.88 11.38", "H 1.70 4.92 11.29", "H 4.83 4.92 11.31"]}, "run_times": ["rev-vdW-DF2 relaxation of a molecule in VASP, with the learned potential PET-MAD-S choosing the steps, 2 runs (57 atoms): 484 to 577 s each on 32 vCPUs (AMD EPYC).", "single points of a molecule in VASP, in rev-vdW-DF2, optB88-vdW, BEEF-vdW (57 atoms): 556 s on 32 vCPUs (AMD EPYC).", "single points of a molecule in VASP, in r²SCAN+rVV10 (57 atoms): 564 s on 32 vCPUs (AMD EPYC).", "search over packings with the learned potential PET-MAD-S and D3, 12 runs (66 to 235 atoms): 388 to 3,106 s each on 32 vCPUs (AMD EPYC, Intel Xeon).", "rev-vdW-DF2 relaxation in VASP, with the learned potential PET-MAD-S choosing the steps, 14 runs (64 to 235 atoms): 514 to 4,620 s each on 32 vCPUs (AMD EPYC, Intel Xeon).", "single points in VASP, in rev-vdW-DF2, optB88-vdW, BEEF-vdW, 4 runs (64 to 235 atoms): 405 to 2,547 s each on 32 vCPUs (AMD EPYC).", "single points in VASP, in r²SCAN+rVV10, 6 runs (32 to 235 atoms): 680 to 3,412 s each on 32 vCPUs (AMD EPYC).", "single points in VASP, in rev-vdW-DF2, with spin, 3 runs (89 to 235 atoms): 802 to 2,634 s each on 32 vCPUs (AMD EPYC).", "rev-vdW-DF2 relaxation in VASP, with the learned potential PET-MAD-S choosing the steps, 6 runs (32 to 48 atoms): 457 to 1,145 s each on 16 vCPUs (AMD EPYC, Intel Xeon).", "single points in VASP, in rev-vdW-DF2, optB88-vdW, BEEF-vdW, 2 runs (32 to 48 atoms): 965 to 1,411 s each on 16 vCPUs (AMD EPYC).", "search over packings with the learned potential PET-MAD-S and D3, 6 runs (41 to 89 atoms): 111 to 506 s each on 16 vCPUs (AMD EPYC)."]}